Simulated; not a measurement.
{"series": "Slip in zinc-blende ZnSe", "what_changes": "the fault or slip", "about": "These values are gathered from the members' own records, and the series may have further members that aren't given here. A pair of members is compared in the methods that have both. The methods disagree on it if two put it in opposite orders, each by more than any stated margin, and it's otherwise too close to tell if one is within that margin. Signs are counted likewise. A percentage is null where the mean size is within the margin. Agreement between methods doesn't show that they're right.", "quantities": [{"quantity": "the highest energy on the straight path, in mJ/m²", "methods_and_checks": ["r²SCAN relaxed a member in the DFT code, with plane waves and PAW, and any other functional is a single point on that structure, scaled to its own volume but for HSE06 and TASK. The energy of slip hasn't been checked against measurements."], "members": [{"member": "slip by 1/2[1 -1 0] on (1 1 0)", "note": "The free path has a cusp or a jump between two of its points, so its true top may lie between them.", "r2SCAN": 993.0, "HSE06": 969.0, "PBEsol": 954.0, "LDA": 1032.0}, {"member": "slip by 1/2[1 -1 0] on (1 1 1), in the glide set", "r2SCAN": 2480.0, "HSE06": 2488.0, "PBEsol": 2475.0, "LDA": 2663.0}, {"member": "slip by 1/2[1 -1 0] on (1 1 1), in the shuffle set", "r2SCAN": 866.0, "HSE06": 840.0, "PBEsol": 807.0, "LDA": 860.0}, {"member": "slip by 1/2[1 1 0] on (0 0 1)", "r2SCAN": 1735.0, "HSE06": 1696.0, "PBEsol": 1610.0, "LDA": 1712.0}, {"member": "slip by 1/6[1 1 -2] on (1 1 1), in the glide set", "r2SCAN": 714.0, "HSE06": 708.0, "PBEsol": 750.0, "LDA": 821.0}, {"member": "slip by 1/6[1 1 -2] on (1 1 1), in the glide set, beside an intrinsic fault, as in twinning", "r2SCAN": 724.0, "HSE06": 715.0, "PBEsol": 760.0, "LDA": 832.0}], "agreement": {"margin": 5.0, "all methods": {"on_each_member's_sign": {"agree": 6, "disagree": 0}, "on_each_pair's_order": {"agree": 15, "disagree": 0}}, "HSE06 against r2SCAN": {"on_each_member's_sign": {"agree": 6, "disagree": 0}, "on_each_pair's_order": {"agree": 15, "disagree": 0}, "mean_difference": -16.0, "mean_absolute_difference_as_percent_of_the_mean_size": 1.5, "mean_absolute_difference_in_changes_between_members_as_percent_of_their_mean_size": 2.6}, "PBEsol against r2SCAN": {"on_each_member's_sign": {"agree": 6, "disagree": 0}, "on_each_pair's_order": {"agree": 15, "disagree": 0}, "mean_difference": -26.0, "mean_absolute_difference_as_percent_of_the_mean_size": 4.0, "mean_absolute_difference_in_changes_between_members_as_percent_of_their_mean_size": 9.4}, "LDA against r2SCAN": {"on_each_member's_sign": {"agree": 6, "disagree": 0}, "on_each_pair's_order": {"agree": 15, "disagree": 0}, "mean_difference": 68.0, "mean_absolute_difference_as_percent_of_the_mean_size": 6.2, "mean_absolute_difference_in_changes_between_members_as_percent_of_their_mean_size": 12.0}}}, {"quantity": "the highest energy on the path that relaxes sideways, in mJ/m²", "methods_and_checks": ["r²SCAN relaxed a member in the DFT code, with plane waves and PAW, and any other functional is a single point on that structure, scaled to its own volume but for HSE06 and TASK. The energy of slip hasn't been checked against measurements."], "members": [{"member": "slip by 1/2[1 -1 0] on (1 1 0)", "note": "The free path has a cusp or a jump between two of its points, so its true top may lie between them.", "r2SCAN": 775.0, "HSE06": 716.0, "PBEsol": 782.0, "LDA": 910.0}, {"member": "slip by 1/2[1 -1 0] on (1 1 1), in the glide set", "r2SCAN": 714.0, "HSE06": 708.0, "PBEsol": 750.0, "LDA": 820.0}, {"member": "slip by 1/2[1 -1 0] on (1 1 1), in the shuffle set", "r2SCAN": 758.0, "HSE06": 745.0, "PBEsol": 707.0, "LDA": 751.0}], "agreement": {"margin": 5.0, "all methods": {"on_each_member's_sign": {"agree": 3, "disagree": 0}, "on_each_pair's_order": {"agree": 1, "disagree": 2}}, "HSE06 against r2SCAN": {"on_each_member's_sign": {"agree": 3, "disagree": 0}, "on_each_pair's_order": {"agree": 2, "disagree": 1}, "mean_difference": -26.0, "mean_absolute_difference_as_percent_of_the_mean_size": 3.5, "mean_absolute_difference_in_changes_between_members_as_percent_of_their_mean_size": 86.9}, "PBEsol against r2SCAN": {"on_each_member's_sign": {"agree": 3, "disagree": 0}, "on_each_pair's_order": {"agree": 2, "disagree": 1}, "mean_difference": -2.67, "mean_absolute_difference_as_percent_of_the_mean_size": 4.2, "mean_absolute_difference_in_changes_between_members_as_percent_of_their_mean_size": 142.6}, "LDA against r2SCAN": {"on_each_member's_sign": {"agree": 3, "disagree": 0}, "on_each_pair's_order": {"agree": 2, "disagree": 1}, "mean_difference": 78.0, "mean_absolute_difference_as_percent_of_the_mean_size": 11.0, "mean_absolute_difference_in_changes_between_members_as_percent_of_their_mean_size": 232.8}}}]}